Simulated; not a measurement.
{"reaction": "HF + Si(OCH3)(OSiH3)3 → Si(OH)(OSiH3)3 + CH3F", "site": "Si(OCH3)(OSiH3)3 stands for a methoxy group. The surface is silica.", "what": "Exchange. It breaks H–F and C–O, and makes H–O and C–F.", "about": "In area-selective deposition, unwanted growth often starts at a few sites or flaws of the surface that should stay bare. This is one first reaction at such a site, of a precursor, a fragment of one, an inhibitor, a co-reactant or a by-product. The second reactant is a small molecule that stands for one site of a surface, and its other groups only cap the bonds that would go on into the solid. It's free in the gas, so it lacks the solid's stiffness, crowding and neighbouring sites, and a cap that bends round and binds can set a value or a trend. Each molecule is taken as a monomer, though some dimerise, as many of Al's do. The entropies and rates are those of two free molecules, so they don't give a chance of sticking to a surface. The reaction was listed by rule, so the same pair may react faster in another way, and its molecules may never have been made. A complex may be held by a cap, and needn't be the lowest. Formulas show which atoms were joined at the start, and no multiple bonds.", "method": {"program": "PySCF 2.15.1, in Gaussian basis sets with density fitting. Elements beyond Kr have scalar-relativistic core potentials, and lighter ones no relativity.", "search": "The learned potential OrbMol-v2 searched each molecule's shapes, conformers and spins. It sought the path from random guesses with the bonds half made, and by drawing the free molecules together, and followed each saddle down on both sides. Isomers of one complex are taken to interconvert freely.", "structures": "The lowest few forms of each molecule and the lowest path's saddles were relaxed in ωB97X-D3(BJ), in def2-TZVP with def2-SVP on C and H. So were that path's intermediates, and the reactants' complex and the deepest one where the potential binds them by over 34 kJ/mol, in one whole spin. That functional also gave the harmonic vibrations (by finite differences), the dipoles, the Mayer bond orders and the Hirshfeld charges, whose free atoms are spherical, spin-restricted Hartree–Fock ones.", "energies": "Single points on those structures in def2-TZVPD, with no counterpoise correction. ωB97M-V is the main method, and each molecule has the spin that is lowest in it. Open shells are unrestricted, and so is a singlet saddle, pair's complex or molecule with a partly filled d shell, where ωB97X-D3(BJ) finds that lower. Those states were tested for stability only in that functional, from which the others start. The d⁰ molecules of Cr, Ru and Os were tested too, unless a doubt says otherwise, but are taken as open shells only where all four functionals prefer that by 8 kJ/mol or more, since exact exchange favours it. Other singlet molecules are restricted and untested. r²SCAN has no exact exchange, and usually puts barriers too low. Spin–orbit coupling is left out, but for the levels of free O, OH and halogen atoms, which are from separate first-order PBE0 runs in our DFT code.", "CCSD(T)": "On restricted Hartree–Fock orbitals with a frozen core, in def2-TZVPP, plus MP2's change on going to def2-QZVPP. It isn't extrapolated to a complete basis. Transition metals' outer s and p shells, and the d shells of Ga to Br and In to I, are correlated in these valence bases with no counterpoise correction, which overbinds their saddles and complexes (by up to 26 kJ/mol, or 39%, in a few tests in MP2).", "thermal_terms": "Ideal gases at 1 bar, of rigid rotors with unscaled harmonic vibrations, each in one conformer. The entropy of modes under about 100 cm⁻¹ is damped by Grimme's formula. All the methods share these terms.", "rates": "Transition-state theory from the free reactants over each saddle, with Eckart's tunnelling. That is in series with their meeting, as hard spheres 5 Å across, and with the products' parting, by detailed balance with such a meeting (or for a single product, with its falling apart at kT/h). They're forward rates, in the limit of high pressure, with any complex in a steady state. An error of 10 kJ/mol changes one eightfold at 300 °C. The shared entropies' error can be tenfold too, and isn't in the spread."}, "known_errors": ["Against measurements on small molecules, ωB97M-V missed three of our five marks. Its reaction enthalpies are off by 7 kJ/mol on average (8%) in 27 cases with no transition metal, which passed, and by 20 (24%) in 14 with one, which missed. Its 16 rates of abstraction are off threefold on average, which passed. Its 12 other rates are off twentyfold, and their changes between like cases by 106%, which missed. The worst are its only two of transition metals: Ti(NMe2)4 with NH3 is ten million times too slow, for no known reason, and Fe(CO)4 with H2, which changes spin, 20,000 times too fast. Its 20 activation energies are off by 7 kJ/mol (42%), which missed. In that order CCSD(T), which lacks that Ti case, is off by 6%, 16%, elevenfold, eightfold and 21%. Four more cases have no calculated rate. Nearly all the rates are of silanes and germanes, and none is of Mo, W, Ru, Rh or Ir, nor of an exchange between centres, a silylation, an addition to an oxo or a transfer of O.", "In 47 random cases with a rate, most of them small, a separate search from other random starts gave one over ten times higher in 1 (2%), by 300,000 times, and over ten times lower in 2.", "DFT refines only the potential's lowest saddle for a stage, unless that fails. ", "No site's model was checked against a measurement on a surface. So a small difference between two sites may be chance."], "molecules": {"HF": {"spin": "singlet", "reacting_bonds": ["H–F 0.93 Å, order 0.97"], "dipole_D": 1.9, "symmetry_number": 1}, "Si(OCH3)(OSiH3)3": {"spin": "singlet", "reacting_bonds": ["C–O 1.42 Å, order 0.87"], "charges_e": ["C -0.02"], "dipole_D": 1.13, "symmetry_number": 1}, "Si(OH)(OSiH3)3": {"spin": "singlet", "reacting_bonds": ["H–O 0.96 Å, order 0.93"], "dipole_D": 0.85, "symmetry_number": 1}, "CH3F": {"spin": "singlet", "reacting_bonds": ["C–F 1.39 Å, order 0.86"], "charges_e": ["C -0.01"], "dipole_D": 1.96, "symmetry_number": 3}}, "reaction_enthalpy_at_298_K_kJ_mol": {"ωB97M-V": -1.2, "PW6B95-D3(BJ)": -3.3, "PBE0-D3(BJ)": -0.1, "r²SCAN-D4": -3.8, "CCSD(T)": 2.4, "range": "6.2 kJ/mol, of values near zero", "signs": "differ"}, "of_which_zero_point_kJ_mol": 3.4, "reaction_entropy_at_298_K_J_mol_K": 15.5, "ωB97M-V_reaction_free_energy_at_1_bar_kJ_mol": {"100 °C": -7.4, "200 °C": -9.5, "300 °C": -11.6, "400 °C": -13.7}, "paths": [{"whole_spin": "singlet", "tries": 224, "path": "The lowest found. A lower one may exist.", "stages": [{"saddle_between": "the reactants' complex and the products' complex, by descents on the potential, whose saddle is like this one", "imaginary_mode_cm-1": "809i", "enthalpy_over_the_free_reactants_at_298_K_kJ_mol": {"ωB97M-V": 252.1, "PW6B95-D3(BJ)": 251.2, "PBE0-D3(BJ)": 252.4, "r²SCAN-D4": 224.4, "range": "28.0 kJ/mol, 11% of their mean size", "signs": "agree"}, "of_which_zero_point_kJ_mol": -2.7, "entropy_at_298_K_J_mol_K": -151.9, "parting": ["H–F 1.27 Å, order 0.32", "C–O 2.12 Å, order 0.34"], "forming": ["H–O 1.08 Å, order 0.65", "C–F 2.06 Å, order 0.33"], "charge_on_the_first_reactants_atoms_e": -0.16, "structure_Å": "F 0.00 0.00 0.00; H -0.96 -0.78 -0.30; C -0.23 -1.34 1.55; H 0.53 -1.97 1.08; H 0.11 -0.41 2.00; H -1.06 -1.85 2.04; O -1.66 -1.54 0.00; Si -3.16 -1.02 0.38; O -3.46 -1.53 1.90; Si -4.85 -1.97 2.67; H -5.24 -3.35 2.29; H -5.94 -1.03 2.33; H -4.58 -1.92 4.13; O -4.29 -1.64 -0.60; Si -5.11 -1.10 -1.92; H -6.17 -0.15 -1.50; H -5.73 -2.27 -2.57; H -4.19 -0.42 -2.86; O -3.24 0.60 0.29; Si -2.45 1.93 0.85; H -1.60 1.57 2.01; H -3.49 2.90 1.30; H -1.65 2.54 -0.23"}], "lowest_complexes_found": [{"what": "the reactants' complex", "enthalpy_over_the_free_reactants_at_298_K_kJ_mol": {"ωB97M-V": -33.7, "PW6B95-D3(BJ)": -32.8, "PBE0-D3(BJ)": -34.9, "r²SCAN-D4": -36.5, "range": "3.7 kJ/mol, 11% of their mean size", "signs": "agree"}, "entropy_at_298_K_J_mol_K": -127.9, "parting": ["H–F 0.95 Å, order 0.91", "C–O 1.43 Å, order 0.85"], "forming": ["H–O 1.63 Å, order 0.09", "C–F 3.60 Å, order 0.00"], "charge_on_the_first_reactants_atoms_e": -0.1}]}], "rates": {"°C": [100, 200, 300, 400], "log10_rate_constant_cm3_per_molecule_and_s": {"ωB97M-V": [-49.4, -41.9, -36.9, -33.4], "PW6B95-D3(BJ)": [-49.3, -41.8, -36.8, -33.3], "PBE0-D3(BJ)": [-49.5, -41.9, -36.9, -33.4], "r²SCAN-D4": [-45.6, -38.8, -34.4, -31.2], "range": [3.9, 3.1, 2.5, 2.2]}, "ωB97M-V_log10_chance_per_collision": [-40.2, -32.6, -27.7, -24.2], "ωB97M-V_limited_at_300_°C_by": "a saddle", "ωB97M-V_tunnelling_factor_at_the_highest_saddle": [1.6, 1.3, 1.2, 1.1]}, "run_times": ["search over shapes, conformers and spins, with the learned potential OrbMol-v2, 4 runs (2 to 21 atoms): 12 to 102 s each on 4 vCPUs (AMD EPYC).", "ωB97X-D3(BJ) relaxations and vibrations, and single points in four functionals, in PySCF, 2 runs (2 to 5 atoms): 10 to 24 s each on 4 vCPUs (AMD EPYC).", "ωB97X-D3(BJ) relaxations and vibrations, and single points in four functionals, in PySCF, 2 runs (18 to 21 atoms): 841 to 1,387 s each on 16 vCPUs (AMD EPYC).", "search for a reaction's path, with the learned potential OrbMol-v2, 2 runs (23 atoms): 925 to 1,244 s each on 16 vCPUs (AMD EPYC).", "ωB97X-D3(BJ) saddle search and vibrations, and single points in four functionals, in PySCF (23 atoms): 2,201 s on 16 vCPUs (Intel Xeon).", "ωB97X-D3(BJ) relaxation of a complex, its vibrations, and single points in four functionals, in PySCF (23 atoms): 2,383 s on 16 vCPUs (Intel Xeon).", "CCSD(T) in a triple-zeta basis, and MP2 in that and a quadruple-zeta one, in PySCF, 2 runs (2 to 5 atoms): 4 to 18 s each on 4 vCPUs (AMD EPYC).", "CCSD(T) in a triple-zeta basis, and MP2 in that and a quadruple-zeta one, in PySCF, 2 runs (18 to 21 atoms): 2,773 to 4,379 s each on 32 vCPUs (AMD EPYC, Intel Xeon)."]}